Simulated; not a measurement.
{"series": "Local modes of v_Hf–H_i in polar orthorhombic HfO₂, by charge", "what_changes": "the charge", "about": "These values are gathered from the members' own records, and the series may have further members that aren't given here. A pair of members is compared in the methods that have both. The methods disagree on it if two put it in opposite orders, each by more than any stated margin, and it's otherwise too close to tell if one is within that margin. Signs are counted likewise. A percentage is null where the mean size is within the margin. Agreement between methods doesn't show that they're right.", "quantities": [{"quantity": "the harmonic wavenumber of the highest local vibrational mode of the defect's light atoms and their neighbours, in cm⁻¹", "methods_and_checks": ["Plane-wave PAW DFT in VASP, by finite displacements, in cells of 64 to 224 sites. Each method relaxes the defect itself, on one fixed lattice. A mode counts as local only outside the host's phonon bands, so a defect with none may still vibrate faster than one whose mode lies in a gap between them. Another method's value is for the mode that is highest in r²SCAN, though it may not be that method's own highest. It's r²SCAN's value times their ratio, which may be from a smaller cell or fewer k-points. A small v is a vacancy. For modes of H, r²SCAN passed a check against 43 measured lines, mostly stretches, in Si, Ge, III–V and II–VI compounds and oxides. Taking the anharmonic fundamental where one is given, it was 3.3% off on average and 12% at worst, and its changes between defects in one host were 15% off, with the right sign in all 61 that were over 3%. Ten of those stretches have only a harmonic value, which was 5% too high on average. With the same anharmonic shifts, HSE06 was about 4% off (mostly too high), PBEsol 6% (mostly too low) and RPBE 3%."], "members": [{"member": "-3", "note": "In r²SCAN it lies 371% above the host's phonon bands. The light atom with the largest share is H (94%), which is nearest to O at 0.97 Å.", "r²SCAN": 3704.0, "HSE06": 3779.0, "PBEsol": 3575.0, "RPBE": 3653.0}, {"member": "-1", "note": "In r²SCAN it lies 346% above the host's phonon bands. The light atom with the largest share is H (94%), which is nearest to O at 0.98 Å.", "r²SCAN": 3510.0, "HSE06": 3600.0, "PBEsol": 3262.0, "RPBE": 3375.0}], "agreement": {"margin": 10.0, "all methods": {"on_each_member's_sign": {"agree": 2, "disagree": 0}, "on_each_pair's_order": {"agree": 1, "disagree": 0}}, "HSE06 against r²SCAN": {"on_each_member's_sign": {"agree": 2, "disagree": 0}, "on_each_pair's_order": {"agree": 1, "disagree": 0}, "mean_difference": 82.5, "mean_absolute_difference_as_percent_of_the_mean_size": 2.3, "mean_absolute_difference_in_changes_between_members_as_percent_of_their_mean_size": 7.7}, "PBEsol against r²SCAN": {"on_each_member's_sign": {"agree": 2, "disagree": 0}, "on_each_pair's_order": {"agree": 1, "disagree": 0}, "mean_difference": -188.0, "mean_absolute_difference_as_percent_of_the_mean_size": 5.2, "mean_absolute_difference_in_changes_between_members_as_percent_of_their_mean_size": 61.3}, "RPBE against r²SCAN": {"on_each_member's_sign": {"agree": 2, "disagree": 0}, "on_each_pair's_order": {"agree": 1, "disagree": 0}, "mean_difference": -93.0, "mean_absolute_difference_as_percent_of_the_mean_size": 2.6, "mean_absolute_difference_in_changes_between_members_as_percent_of_their_mean_size": 43.3}}}]}